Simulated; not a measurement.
{"series": "Adsorption of single atoms on Ru(0001), with a full layer of H in fcc hollows, beyond DFT", "what_changes": "the element", "about": "These values are gathered from the members' own records, and the series may have further members that aren't given here. A pair of members is compared in the methods that have both. The methods disagree on it if two put it in opposite orders, each by more than any stated margin, and it's otherwise too close to tell if one is within that margin. Signs are counted likewise. A percentage is null where the mean size is within the margin. Agreement between methods doesn't show that they're right.", "quantities": [{"quantity": "adsorption energy, in eV", "methods_and_checks": ["Plane-wave PAW DFT, with one adsorbate in a periodic slab's cell. A learned potential proposed the poses, r²SCAN+rVV10 relaxed the best, and the other functionals took its lowest structure, which they relaxed again on metals and left as it was elsewhere, so another form may be lower in them. Each value is for the lowest structure found in which the adsorbate stays whole, counted from the clean slab and the free adsorbate, and is negative for binding. A member that reacted in every start, or in effect in its lowest structure, is missing. Reactions weren't searched for and no barrier was calculated, so a member with no remark on a lower product may be only metastable too. Members can also differ in their cell, as each one's coverage shows, and unlike surfaces in their slab's thickness and in how fully they're ended. The methods beyond DFT are single points on r²SCAN+rVV10's structures. The RPA takes the whole slab and PBEsol's orbitals, and rSE adds renormalised single excitations. A CCSD(T)-corrected value is RPA+rSE's on the slab, or failing that r²SCAN+rVV10's, plus CCSD(T)'s difference from it on a capped cluster."], "members": [{"member": "H", "note": "1.0 per nm²; H bonded to the surface's Ru at 1.59 Å; in r²SCAN+rVV10 its class is unchecked against measurements; in RPA its class is unchecked against measurements", "RPA": -1.98, "r²SCAN+rVV10": -2.1, "rev-vdW-DF2": -2.15, "vdW-DF2": -1.97, "RPBE": -1.92}, {"member": "N", "note": "1.0 per nm²; N bonded to the surface's Ru at 1.95 Å; the search also met a lower product of a reaction, at -5.39 eV in r²SCAN+rVV10; in r²SCAN+rVV10 its class is unchecked against measurements; in RPA its class is unchecked against measurements", "RPA": -3.73, "r²SCAN+rVV10": -4.06, "rev-vdW-DF2": -4.45, "vdW-DF2": -4.02, "RPBE": -3.99}, {"member": "O", "note": "1.0 per nm²; O bonded to the surface's Ru at 1.98 Å; the search also met a lower product of a reaction, at -4.90 eV in r²SCAN+rVV10; in r²SCAN+rVV10 its class is unchecked against measurements; in RPA its class is unchecked against measurements", "RPA": -3.15, "r²SCAN+rVV10": -3.86, "rev-vdW-DF2": -4.15, "vdW-DF2": -3.77, "RPBE": -3.49}, {"member": "F", "note": "1.0 per nm²; F bonded to the surface's Ru at 1.99 Å; the search also met a lower product of a reaction, at -3.34 eV in r²SCAN+rVV10; in r²SCAN+rVV10 its class is unchecked against measurements; in RPA its class is unchecked against measurements", "RPA": -2.09, "r²SCAN+rVV10": -2.86, "rev-vdW-DF2": -3.09, "vdW-DF2": -2.89, "RPBE": -2.61}, {"member": "Cl", "note": "1.0 per nm²; Cl bonded to the surface's Ru at 2.51 Å; in r²SCAN+rVV10 its class is unchecked against measurements; in RPA its class is unchecked against measurements", "RPA": -1.92, "r²SCAN+rVV10": -2.47, "rev-vdW-DF2": -2.4, "vdW-DF2": -1.82, "RPBE": -1.87}], "agreement": {"margin": 0.05, "all methods": {"on_each_member's_sign": {"agree": 5, "disagree": 0}, "on_each_pair's_order": {"agree": 9, "disagree": 1}}, "r²SCAN+rVV10 against RPA": {"on_each_member's_sign": {"agree": 5, "disagree": 0}, "on_each_pair's_order": {"agree": 9, "disagree": 1}, "mean_difference": -0.496, "mean_absolute_difference_as_percent_of_the_mean_size": 19.3, "mean_absolute_difference_in_changes_between_members_as_percent_of_their_mean_size": 35.1}, "rev-vdW-DF2 against RPA": {"on_each_member's_sign": {"agree": 5, "disagree": 0}, "on_each_pair's_order": {"agree": 9, "disagree": 1}, "mean_difference": -0.674, "mean_absolute_difference_as_percent_of_the_mean_size": 26.2, "mean_absolute_difference_in_changes_between_members_as_percent_of_their_mean_size": 45.5}, "vdW-DF2 against RPA": {"on_each_member's_sign": {"agree": 5, "disagree": 0}, "on_each_pair's_order": {"agree": 10, "disagree": 0}, "mean_difference": -0.32, "mean_absolute_difference_as_percent_of_the_mean_size": 14.1, "mean_absolute_difference_in_changes_between_members_as_percent_of_their_mean_size": 50.7}, "RPBE against RPA": {"on_each_member's_sign": {"agree": 5, "disagree": 0}, "on_each_pair's_order": {"agree": 9, "disagree": 0, "too_close_to_tell": 1}, "mean_difference": -0.202, "mean_absolute_difference_as_percent_of_the_mean_size": 9.6, "mean_absolute_difference_in_changes_between_members_as_percent_of_their_mean_size": 32.4}}}]}